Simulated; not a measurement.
{"formula": "GaMo4Te8", "space_group": "F-43m", "property": "Bader charges", "method": {"name": "r²SCAN+rVV10, with Bader's analysis of the density", "program": "our DFT code", "known_error": "In our tests on over 100 crystals, our DFT code's and VASP's mean charges of an element differed by 0.01 e in the median, and by about 0.3 e at most, in perchlorates, where our DFT code's match a calculation with all the electrons."}, "notes": ["Sites are numbered by element in the order of the structure's list, and are given only where an element's atoms differ by 0.05 e or more.", "A Bader charge is not an oxidation state: in a salt it's usually smaller, and in an alloy it also counts how the atoms share the space.", "Our own script averages the atoms' charges, and gives any maximum of the density on a bond between two like atoms of a non-metal or metalloid to those atoms.", "The values leave out spin–orbit coupling.", "The remaining notes are on the crystal's structure and ground state.", "r²SCAN+rVV10 can choose the wrong magnetic order, or give one to a crystal that really has none."], "caution": "The crystal's structure or ground state is in some doubt; see the notes after the results.", "structure": {"cell": {"a": 10.927}, "sites": [["Ga", "4a", 0, 0, 0], ["Mo", "16e", 0.4022, 0.4022, 0.4022], ["Te", "16e", 0.1378, 0.1378, 0.1378], ["Te", "16e", 0.6369, 0.6369, 0.6369]], "relaxed_in": "r²SCAN+rVV10", "starting_structure": "a guess, made by putting other elements into another crystal's structure, and relaxing or resizing it with learned potentials"}, "values": {"mean_charges_e": {"Ga": 0.61, "Mo": 0.69, "Te": -0.42}, "charges_of_unlike_sites_e": {"Te1": -0.49, "Te2": -0.35}, "mean_basin_volumes_Å3": {"Ga": 17.8, "Mo": 16.2, "Te": 30.4}}, "ground_state": {"method": "r²SCAN+rVV10", "program": "our DFT code", "energy_above_hull_meV_per_atom": 14, "magnetic_order": "ferromagnetic", "kind_of_order_is_decided_in_this_method": false}, "notes_on_the_results": {"notes": ["The remaining notes are on the crystal's structure and ground state.", "The magnetic order is undecided, since no other order was obtained on this structure.", "A distortion to a lower symmetry strains the crystal by up to 0.9% and shifts atoms by up to 0.06 Å, which is averaged out in the structure that is given.", "In r²SCAN+rVV10, a gap as narrow as this crystal's is often half the real one, or less."]}, "run_times": {"this_property": ["Our DFT code, r²SCAN+rVV10 single point with Bader charges (13 atoms, 432 k-points, spin-polarised): 3.0 min on 16 vCPUs (Intel Xeon)."]}}